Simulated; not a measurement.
{"formula": "YMn6Si6", "space_group": "P6/mmm", "property": "magnetocrystalline anisotropy and orbital moments", "method": {"name": "r²SCAN with spin–orbit coupling, in the projected form, by second variation, summed by tetrahedra, without the spins' canting", "program": "dft", "known_error": "On 20 ferromagnetic metals in our tests, given their measured structures and orders, it had the measured easy direction for 16 and the anisotropy constant within a factor of two for 10, but another order can reverse its sign. r²SCAN has no unique form for spins that can tilt. On 60 random magnets with small cells, in the DFT code but with smearing, older PAW data and coarser k-meshes, the spin–orbit part in its multicollinear form, which we trust less, differed from the projected form's by a median of 21%, and had the other sign for 6."}, "notes": ["The anisotropy is for 0 K, and includes the dipolar energy. We haven't tested the orbital moments against measurements.", "An element's sites are numbered as they come in the structure.", "The remaining notes are on the crystal's structure and ground state.", "r²SCAN can give a metal moments that are too large, or that the real one lacks, and can choose the wrong order."], "structure": {"cell": {"a": 5.053, "c": 7.89}, "sites": [["Y", "1a", 0, 0, 0], ["Mn", "6i", 0.5, 0, 0.2521], ["Si", "2c", "1/3", "2/3", 0], ["Si", "2d", "1/3", "2/3", 0.5], ["Si", "2e", 0, 0, 0.3497]], "relaxed_in": "r²SCAN", "starting_structure": "a guess, made by putting other elements into another crystal's structure, and relaxing or resizing it with learned potentials"}, "values": {"anisotropy_constant_MJ_per_m3": 0.25, "anisotropy_energy_meV_per_magnetic_atom": 0.046, "easy_axis": "c", "direction_is_clear_of_the_k_point_error": true, "orbital_moments_μB": {"spins along c": {"Mn": 0.022}, "spins along a": {"Mn": 0.015}}}, "ground_state": {"method": "r²SCAN", "program": "dft", "energy_above_hull_meV_per_atom": 45, "magnetic_order": "antiferromagnetic"}, "notes_on_the_results": {"notes": ["In the calculated order, spins are parallel out to 3.91 Å, and opposed in all of the Mn–Mn pairs at 3.98 Å and in none at 4.38 Å. The real crystal's pattern can be another.", "Spin–orbit coupling is added to the collinear state by second variation. In r²SCAN the spin moments within atomic spheres are Mn ±2.25, Si2 ±0.13, Si3 ±0.12 μB.", "The easy axis is c. Spins at right angles to it, along a, cost 0.046 meV per magnetic atom more, so K = 0.255 MJ/m³, to within about 0.007 from the k-points and how they are summed.", "In meV per magnetic atom, the energy along a less that along c is made of +0.139 from spin–orbit coupling in second variation with smearing, +0.000 from removing the smearing and −0.093 from the dipolar fields between the atoms (without a sample's shape). Half the change in each element's spin–orbit energy is Y −0.006, Mn +0.144, Si −0.001. That splits what two elements cause together equally between them, and would add up to the first part if second order were exact.", "Orbital moments are means over a site's atoms, projected on orthogonalised (Löwdin) atomic orbitals, in second variation, and positive where parallel to the atom's spin.", "The dipolar part is summed over the spin density of the run without spin–orbit coupling. It leaves out each atom's field on itself, taking an atom to be all the points that lie nearest to it. With touching spheres as the atoms, it would be −0.092 meV per magnetic atom, in place of −0.093.", "In its projected form, r²SCAN sees the spin density only along the direction that is being tested, so a tilt of the spins away from that direction has no exchange field. Symmetry lets the spins cant when they lie along some of these directions. The projected form leaves out the energy of that canting, which can exceed the whole anisotropy, and reverse its sign.", "The finest k-mesh has 1,536 points. The directions' energies are summed on it by tetrahedra, which have no smearing but converge more slowly with the k-mesh. The density, the spin and orbital moments and the elements' shares have a Gaussian smearing of 0.1 eV. The PAW data and the cutoff, of 528 eV, are the defaults of the DFT code."]}, "run_times": {"this_property": ["r²SCAN single point (26 atoms, 192 k-points, spin-polarised): 31 s on 8 vCPUs (Intel Xeon).", "NumPy and SciPy, dipolar sum over the spin density: 15 s on 8 vCPUs (Intel Xeon).", "r²SCAN single point with force-theorem magnetic anisotropy, continued from the converged state (26 atoms, 192 k-points, 1,536-point k-mesh for the non-self-consistent bands, spin-polarised): 6.7 min on 8 vCPUs (Intel Xeon).", "Together these used 60 vCPU-minutes."]}}